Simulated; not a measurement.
{"formula": "Tc8N", "space_group": "P-3m1", "property": "orbital make-up of the electronic states", "method": {"name": "r²SCAN, with Löwdin's projections of the states", "program": "our DFT code", "known_error": "In our tests on 61 crystals, our DFT code and VASP agreed within 0.05 eV on a centre and 1 point on a share nine times in ten, but another choice of orbitals often changes a share by 10 to 60% of itself, and typically moves a centre by 0.1 eV, or by 0.3 for an early metal's d and 0.7 for a metal's p."}, "notes": ["Our DFT code projects the states on free atoms' orbitals, made orthogonal by Löwdin's method, and our own script averages over energy, so counts and shares are approximate.", "A shell's centre is the mean energy of the middle 80% of its filled states, over all its element's atoms, and its marks are the means around their 10% and 90% points. Its count includes its share of the bonds, so a formally empty shell has one too.", "What a shell has below the lowest energy that is counted, as in the 2s bands of N, O and F, is left out, so its count can be short.", "Energies are from the Fermi level, and states are counted down to −12 eV. A shell may have gaps between its marks, so its centre is a mean and needn't be a level. Weight in a distant band can pull a mark far out, and the centre too.", "Densities of states are of both spins, and are converged to about 5%, except beside narrow peaks and in dips. Those at the Fermi level are averaged over about 0.1 eV, so beside a steep edge they take in its tail.", "The rest of the states lies in shells that aren't named, such as most elements' outer s, or in no orbital, as between the atoms. Most metals' empty p shells aren't projected on, so their neighbours' counts and shares take in part of that weight."], "structure": {"cell": {"a": 5.599, "c": 4.418}, "sites": [["Tc", "2d", "1/3", "2/3", 0.2448], ["Tc", "6i", 0.1759, 0.8241, 0.7454], ["N", "1a", 0, 0, 0]], "relaxed_in": "r²SCAN", "starting_structure": "a guess, made by putting other elements into another crystal's structure, and relaxing or resizing it with learned potentials"}, "values": {"filled_shells": {"Tc 4d": {"electrons_per_atom": 6.0, "centre_eV": -2.8, "lower_mark_eV": -5.4, "upper_mark_eV": -0.7}, "N 2p": {"electrons_per_atom": 4.0, "centre_eV": -7.25, "lower_mark_eV": -8.0, "upper_mark_eV": -2.9}}, "states_at_the_fermi_level_per_eV_per_atom": 0.74, "mean_states_per_eV_per_atom_in_ranges_from_the_fermi_level": {"−1.5 to 0 eV": 1.04, "−0.3 to 0 eV": 0.78, "0 to 0.3 eV": 0.67, "0 to 1.5 eV": 0.72}, "shares_at_the_fermi_level_percent": {"Tc 4d": 90, "N 2p": 2, "the rest": 8}, "states_at_the_fermi_level_per_eV_per_atom_of_its_element": {"Tc 4d": 0.75, "N 2p": 0.13}}, "ground_state": {"method": "r²SCAN", "program": "our DFT code", "energy_above_hull_meV_per_atom": 12, "magnetic_order": "none"}, "notes_on_the_results": {"notes": ["Within 1.5 eV of the Fermi level the density of states, per eV and atom and averaged over about 0.1 eV, is highest (1.48) at −1.40 eV. It stays above half of that from −2.28 to +0.03 eV, which reaches beyond those 1.5 eV. Within 1.5 eV of the Fermi level it is lowest (0.60) at +0.60 eV."]}, "run_times": {"this_property": ["Our DFT code, r²SCAN single point with density of states (9 atoms, 8×8×8 k-mesh, 2,940-point k-mesh for the density of states): 19 s on 16 vCPUs (Intel Xeon)."]}}